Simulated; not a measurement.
{"formula": "Y5PSe5", "space_group": "C2/m", "property": "electric field gradients and quadrupole couplings", "method": {"name": "r²SCAN+rVV10", "program": "dft", "known_error": "In our tests on 74 crystals, 83 quadrupole couplings of various elements lay typically 10% from the measured ones, and within 25% four times in five, though small ones can be far off."}, "notes": ["The gradients are for atoms at rest. Vzz is the tensor's principal value of largest size. A site's number counts its element's sites in the structure's order."], "caution": "Some of these results are doubtful; see the notes after them.", "structure": {"cell": {"a": 12.8, "b": 5.703, "c": 8.048, "beta": 108.42}, "sites": [["Y", "2a", 0, 0, 0], ["Y", "4i", 0.3397, 0, 0.6725], ["Y", "4i", 0.3421, 0, 0.1683], ["P", "2b", 0, 0.5, 0], ["Se", "2d", 0, 0.5, 0.5], ["Se", "4i", 0.1682, 0, 0.8332], ["Se", "4i", 0.1693, 0, 0.3347]], "relaxed_in": "r²SCAN+rVV10", "starting_structure": "a guess, made by putting other elements into another crystal's structure, and relaxing or resizing it with learned potentials"}, "values": {"sites": {"Y1": {"Vzz_1e21_V_per_m2": -4.17, "asymmetry": 0.04}, "Y2": {"Vzz_1e21_V_per_m2": -2.0, "asymmetry": 0.47}, "Y3": {"Vzz_1e21_V_per_m2": 3.14, "asymmetry": 0.75}, "P": {"Vzz_1e21_V_per_m2": 1.23, "asymmetry": 0.3, "Vzz_axis": "along b (towards a neighbouring Y)"}, "Se1": {"Vzz_1e21_V_per_m2": -5.38, "asymmetry": 0.32}, "Se2": {"Vzz_1e21_V_per_m2": -2.52, "asymmetry": 0.18}, "Se3": {"Vzz_1e21_V_per_m2": -1.91, "asymmetry": 0.85}}}, "ground_state": {"method": "r²SCAN+rVV10", "program": "dft", "energy_above_hull_meV_per_atom": 0, "magnetic_order": "none"}, "notes_on_the_results": {"notes": ["By Löwdin's projections, P's p orbital along the axis of Vzz holds 1.35 electrons, and the two across it 1.37 each on average. These counts move charge from anions to cations, so they compare only between sites with like neighbours, and to about 0.03 electron. In our tests an imbalance of under 0.2 electron followed the gradient poorly.", "At Y1, Y2, Y3, Se1, Se2 and Se3, a coarser mesh of k-points may change the gradient by up to a quarter, or by 0.04 × 10²¹ V/m² where it is small.", "Where the asymmetry is near 1, Vzz's sign and axis say little."]}, "run_times": {"this_property": ["r²SCAN+rVV10 single point with electric field gradients, 2 runs (11 atoms): 13 s (288 k-points) and 23 s (784 k-points) on 16 vCPUs (AMD EPYC).", "r²SCAN+rVV10 single point (11 atoms, 288 k-points): 25 s on 16 vCPUs (AMD EPYC).", "Together these used 16 vCPU-minutes."]}}